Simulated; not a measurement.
{"film": "amorphous In–Ga–Zn oxide (In:Ga:Zn = 1:3:6)", "defect": "one H in an oxygen vacancy", "series": "Single H atoms in oxygen vacancies in amorphous In–Ga–Zn oxide (In:Ga:Zn = 1:3:6), from site to site", "method": "Plane-wave PAW DFT in our DFT code, at the one k-point (¼, ¼, ¼) and at the film's own fixed lattice. r²SCAN found the structures, with the middle of a smooth cutoff at 330 eV in the searches and then at 540 eV. HSE06, DD-PBE0 and HISS are single points at those structures, at 510 eV. DD-PBE0 has 1/ε∞ = 0.288 of exact exchange, by the film's calculated ε∞, and HISS is a double range-separated hybrid. An even number of electrons was relaxed without spin, and then tested for a lower magnetic state in r²SCAN, but in the hybrids only at saddles with a narrow gap. \"HSE06, relaxed\" is no single point, but has each structure converged again in HSE06. At each charge DFT relaxed starting structures about the site, and for a full shell that stayed there a learned potential proposed more. The lowest form at the site was taken, which needn't be the lowest in the cell. Where hops were searched, it then settled, step by step, into any lower minimum that it reaches with its electrons kept, either over less than 0.2 eV or, if that minimum is no hop away, by a way no higher than its lowest hop. Values are for the settled form unless they say otherwise. Only forms with the H on metal were searched, and a hydroxyl beside trapped electrons may lie lower. Further electrons count as the defect's if a metal within 4.2 Å of the H has a good share of them, so their trap may be a new bond beside it. Some starts at −1 moved metals or an O by 1 to 3 Å to make room for one, and how fast such a form arises is unknown. The learned potential followed up only the first round of those starts, and only where that gave a new or lower form. A hop moves an O or H by over 1.5 Å to another site, or changes what an H is bonded to. It keeps any trapped electrons at every minimum and saddle on its way, and in r²SCAN has a barrier back of at least 0.15 eV. Its barrier is r²SCAN's highest saddle over the start, with no zero-point energy or correction for images. Where it has several, those within 0.1 eV of that one were tested too, and some lower ones, as where its prefactor is large. Its rate adds the waiting time over any of them that lengthens the wait by a quarter or more in some method. An untested one may still be the slowest. A rate is along that one way, and counts no time in any minimum but the start. A hop's end may fall further. A single hop may be undone, so these aren't the activation energies of diffusion. Climbing-image nudged elastic bands (NEBs) ran towards the likeliest neighbouring minima. A saddle was sought at each hump, and any that converged was relaxed down both sides, until saddles, or NEBs with no hump, joined the two ends, or a few rounds had run. The lowest hops found are given, with each sort of end in turn. Rates are from harmonic transition-state theory with quantum modes and no thermal expansion, times Skodje and Truhlar's tunnelling factor for a parabolic barrier. A prefactor is one saddle's rate divided by exp(−barrier/kT), so it includes the zero-point energy, which the barrier leaves out. Every method's rate has r²SCAN's prefactor, in which any other mode within 15 cm⁻¹ of zero counts as 15. The modes are the whole cell's, at the lower cutoff. Structures and charges are r²SCAN's. In, Ga and Zn count as bonded to O within 2.65, 2.35 and 2.5 Å, and to H within 2.45, 2.2 and 2.25. A bond to O is broken or made if it passes that by 0.15 Å on both sides. Coordinates are in Å from the O, the vacant site, the H or the middle of two H.", "film's_making": "The film is modelled by 8 cubic, periodic and stoichiometric cells of 154 atoms, with no surface and no hydrogen of their own. A learned potential cooled each from a melt, at 10 K/ps from 1,900 to 700 K, at no pressure. r²SCAN relaxed the cells to zero pressure, though a cube keeps a shear stress of about 1 GPa, and aged them: it put a vacancy (neutral, and +2) or a proton at each O, or a hydride beside each metal atom, relaxed, undid that and relaxed again, and kept any form that was over 0.04 eV lower with no O–O or metal–metal bond. A wider search can still find lower ones. A sputtered or ALD film isn't made so, and its structure may differ.", "known_errors": "At 34 sites r²SCAN's search was repeated with twice the effort and another seed. Of their 50 lowest barriers, 37 stayed within 0.05 eV. The rest moved by a median of 24%, and three several-fold, mostly as the defect began in another form. At the full cutoff and with opposite finite differences, 12 hops' r²SCAN prefactors moved by 0.08 of a decade (root mean square; 20%), but the harmonic approximation itself wasn't tested. Converged again in cells eight times as large, in r²SCAN at the lower cutoff, 61 barriers moved by 0.10 eV (root mean square; 12% of their mean), and most where the defect rearranges the film widely. Nine more had saddles whose filled level lay over r²SCAN's conduction edge or within 0.3 eV of it, and at least four of those ionised. Even with their electrons kept at the defect, the nine fell by 25% on average (17% in HSE06 at those structures), and two by over 75%. At the same structures, 31 r²SCAN barriers differed in VASP by 0.05 eV (root mean square; 6%). Against the RPA at the same structures, 36 barriers of defects with H were on average 12% lower in r²SCAN, and 7 to 8% in HSE06 and DD-PBE0, while HISS's scattered by 12%. For 24 of bare vacancies, the root mean square difference was 5% in HSE06 and DD-PBE0, 10% in r²SCAN and 14% in HISS.", "lab_check": "We found no measured barrier or rate that is known to be this defect's, so these values are unchecked. Models of films' anneals and transistors' drift that were built on like calculations have missed their tests against measurements.", "cell": {"atoms": "In7 Ga21 Zn42 O84", "side_Å": 12.53, "film's_density_g/cm³": 5.44}, "site": "cell 3, site 127 (InZn2), an O that was chosen at random, apart from its cell's others", "charges": [{"charge": "+1", "start": {"vacant_O_site_in_the_perfect_film": {"its_metals_(and_how_many_O_each_has)": "Zn at 1.95 Å (4 O), Zn at 1.97 Å (4 O), In at 2.06 Å (5 O)", "Bader_charge_e": -1.27, "electron's_potential_energy_over_the_mean_at_O_eV": 0.35}, "hydrogen_is": "H on metal", "hydrogen": [{"nearest_O_Å": 2.836, "its_metals": "Zn at 1.79 Å (3 O), In at 1.92 Å (4 O)", "Bader_charge_e": -0.46}]}, "search": "36 relaxations at neighbouring places, 26 NEBs and 33 saddles", "hops": [{"hop": "from H on metal to a hydroxyl", "saddles_on_the_way": 3, "H_moves_Å": [1.08], "film's_change": {"furthest_move": "O by 1.35 Å", "move_over_0.5_Å": "4 O, 4 Zn and 1 Ga", "bonds_broken": "4 Zn–O", "bonds_made": "4 Zn–O"}, "saddle": {"its_unstable_mode_moves_most": "H", "hydrogen": [{"nearest_O_Å": 1.392, "next_O_Å": 2.63, "between_those_O_Å": 2.86, "nearest_O's_metals": "Ga at 1.89 Å (4 O), Zn at 1.97 Å (5 O), Zn at 2.29 Å (4 O)", "its_metals": "In at 1.89 Å (4 O), Zn at 2.24 Å (5 O)", "Bader_charge_e": 0.03}], "atoms_within_3.5_Å_of_the_moving_H_xyz": "H 0.00 0.00 0.00; O -0.36 1.33 -0.18; In 1.21 -1.38 0.47; Zn 0.97 1.21 -1.63; Zn -2.29 0.33 0.56; Ga -0.42 2.06 1.56; O 0.30 0.68 2.53; O 2.82 0.13 -0.38; O -2.18 -1.11 1.85; O -2.96 0.24 -1.19; O 1.81 -0.09 -2.90; O -2.27 1.90 1.74; O 1.60 -2.76 -1.29; Zn -0.94 -0.54 3.31", "imaginary_wavenumber_cm⁻¹": 1060}, "end": {"hydrogen_is": "a hydroxyl", "hydrogen": [{"nearest_O_Å": 0.996, "next_O_Å": 2.55, "between_those_O_Å": 2.85, "nearest_O's_metals": "Ga at 1.91 Å (4 O), Zn at 2.01 Å (5 O)", "Bader_charge_e": 0.48}], "trapped_electrons": {"of_the_highest_filled_level": "In with 4 O has 27% (and gains 0.86 e)"}}, "end_over_the_start_eV": {"r²SCAN": 0.4, "HSE06": 0.4, "DD-PBE0": 0.47, "HISS": 0.66, "HSE06, relaxed": 0.39}, "barrier_eV": {"r²SCAN": 0.86, "HSE06": 0.91, "DD-PBE0": 0.97, "HISS": 1.12, "HSE06, relaxed": 0.91}, "barrier's_range_across_methods": {"eV": 0.26, "percent_of_their_mean": 27}, "zero-point_change_eV": -0.05, "rates": {"100 °C": {"prefactor_THz": 34.0, "log10_of_the_rate_per_second": {"r²SCAN": 1.9, "HSE06": 1.2, "DD-PBE0": 0.4, "HISS": -1.6, "HSE06, relaxed": 1.2}, "range_in_decades": 3.5, "H's_rate_over_D's": 2.5}, "250 °C": {"prefactor_THz": 17.0, "log10_of_the_rate_per_second": {"r²SCAN": 5.0, "HSE06": 4.5, "DD-PBE0": 3.9, "HISS": 2.5, "HSE06, relaxed": 4.5}, "range_in_decades": 2.5, "H's_rate_over_D's": 1.8}, "400 °C": {"prefactor_THz": 13.0, "log10_of_the_rate_per_second": {"r²SCAN": 6.7, "HSE06": 6.3, "DD-PBE0": 5.9, "HISS": 4.8, "HSE06, relaxed": 6.3}, "range_in_decades": 1.9, "H's_rate_over_D's": 1.6}}}, {"hop": "from H on metal to a hydroxyl", "saddles_on_the_way": 2, "H_moves_Å": [2.51], "film's_change": {"furthest_move": "O by 0.52 Å", "move_over_0.5_Å": "1 O"}, "saddle": {"its_unstable_mode_moves_most": "H", "hydrogen": [{"nearest_O_Å": 1.436, "next_O_Å": 2.75, "between_those_O_Å": 2.98, "nearest_O's_metals": "Ga at 1.88 Å (4 O), Zn at 1.94 Å (4 O), Zn at 1.94 Å (4 O)", "its_metals": "In at 1.85 Å (4 O)", "Bader_charge_e": 0.03}], "atoms_within_3.5_Å_of_the_moving_H_xyz": "H 0.00 0.00 0.00; O -0.21 0.88 1.11; In 0.96 -1.30 -0.90; Ga -0.62 2.37 0.05; Zn -1.42 -0.34 2.02; O 0.45 2.31 -1.42; O -2.65 -0.96 0.59; Zn 1.26 1.41 2.26; O 2.01 -2.02 0.79; Zn -2.90 0.38 -0.72; O 2.69 -0.11 -1.53; O -2.45 2.14 -0.10; O -0.61 -3.25 -0.18; Zn 0.45 1.35 -3.04", "imaginary_wavenumber_cm⁻¹": 975}, "end": {"hydrogen_is": "a hydroxyl", "hydrogen": [{"nearest_O_Å": 0.983, "next_O_Å": 2.7, "between_those_O_Å": 3.45, "nearest_O's_metals": "Ga at 1.97 Å (4 O), Zn at 1.99 Å (4 O), Zn at 2.04 Å (4 O)", "Bader_charge_e": 0.53}], "trapped_electrons": {"of_the_highest_filled_level": "In with 4 O has 26% (and gains 0.90 e), Zn with 4 O has 6% (and gains 0.09 e)", "closest_of_those_metals": "In–Zn at 3.11 Å, against 3.16 in the perfect film"}}, "end_over_the_start_eV": {"r²SCAN": 0.61, "HSE06": 0.53, "DD-PBE0": 0.55, "HISS": 0.64}, "barrier_eV": {"r²SCAN": 1.16, "HSE06": 1.2, "DD-PBE0": 1.21, "HISS": 1.28, "HSE06, relaxed": 1.2}, "barrier's_range_across_methods": {"eV": 0.11, "percent_of_their_mean": 9}, "zero-point_change_eV": -0.02, "rates": {"100 °C": {"prefactor_THz": 9.4, "log10_of_the_rate_per_second": {"r²SCAN": -2.7, "HSE06": -3.2, "DD-PBE0": -3.4, "HISS": -4.3, "HSE06, relaxed": -3.3}, "range_in_decades": 1.5, "H's_rate_over_D's": 2.2}, "250 °C": {"prefactor_THz": 6.2, "log10_of_the_rate_per_second": {"r²SCAN": 1.6, "HSE06": 1.3, "DD-PBE0": 1.1, "HISS": 0.5, "HSE06, relaxed": 1.2}, "range_in_decades": 1.1, "H's_rate_over_D's": 1.7}, "400 °C": {"prefactor_THz": 5.3, "log10_of_the_rate_per_second": {"r²SCAN": 4.0, "HSE06": 3.8, "DD-PBE0": 3.6, "HISS": 3.2, "HSE06, relaxed": 3.7}, "range_in_decades": 0.8, "H's_rate_over_D's": 1.5}}, "notes": ["At the end, relaxing in HSE06 led to another structure, with a move of 0.5 Å, so that has no value."]}, {"hop": "from H on metal to a hydroxyl", "saddles_on_the_way": 1, "H_moves_Å": [3.08], "film's_change": {"furthest_move": "In by 0.58 Å", "move_over_0.5_Å": "1 In", "bonds_broken": "1 In–O", "bonds_made": "1 Zn–O"}, "saddle": {"its_unstable_mode_moves_most": "H", "hydrogen": [{"nearest_O_Å": 1.448, "next_O_Å": 2.6, "between_those_O_Å": 2.94, "nearest_O's_metals": "Zn at 1.92 Å (4 O), Zn at 2.08 Å (4 O), In at 2.18 Å (5 O)", "its_metals": "In at 1.89 Å (3 O), Zn at 2.19 Å (3 O)", "Bader_charge_e": -0.04}], "atoms_within_3.5_Å_of_the_moving_H_xyz": "H 0.00 0.00 0.00; O 0.71 -1.17 -0.48; In 0.61 0.52 1.71; Zn -0.16 2.11 -0.56; Zn 0.03 -0.35 -2.26; Zn -0.23 -2.54 0.48; O 1.11 1.37 -1.91; O 2.40 1.29 0.77; O -1.81 -0.84 -2.19; O -0.83 -1.80 2.23; Ga 2.85 1.04 -0.99; Zn -3.29 -0.19 -1.14", "imaginary_wavenumber_cm⁻¹": 1306}, "end": {"hydrogen_is": "a hydroxyl", "hydrogen": [{"nearest_O_Å": 0.968, "next_O_Å": 2.36, "between_those_O_Å": 2.71, "nearest_O's_metals": "Zn at 1.95 Å (4 O), Zn at 2.17 Å (4 O), In at 2.20 Å (5 O)", "Bader_charge_e": 0.57}], "trapped_electrons": {"of_the_highest_filled_level": "In with 3 O has 19% (and gains 0.71 e), Zn with 3 O has 14% (and gains 0.37 e), Zn with 3 O has 6% (and gains 0.13 e)", "closest_of_those_metals": "In–Zn at 2.73 Å, against 3.16 in the perfect film"}}, "end_over_the_start_eV": {"r²SCAN": 0.17, "HSE06": 0.09, "DD-PBE0": 0.13, "HISS": 0.31, "HSE06, relaxed": 0.09}, "barrier_eV": {"r²SCAN": 1.52, "HSE06": 1.53, "DD-PBE0": 1.58, "HISS": 1.75, "HSE06, relaxed": 1.53}, "barrier's_range_across_methods": {"eV": 0.23, "percent_of_their_mean": 14}, "zero-point_change_eV": -0.06, "rates": {"100 °C": {"prefactor_THz": 300.0, "log10_of_the_rate_per_second": {"r²SCAN": -6.1, "HSE06": -6.1, "DD-PBE0": -6.8, "HISS": -9.1, "HSE06, relaxed": -6.2}, "range_in_decades": 3.1, "H's_rate_over_D's": 3.7}, "250 °C": {"prefactor_THz": 110.0, "log10_of_the_rate_per_second": {"r²SCAN": -0.6, "HSE06": -0.7, "DD-PBE0": -1.2, "HISS": -2.8, "HSE06, relaxed": -0.7}, "range_in_decades": 2.2, "H's_rate_over_D's": 2.0}, "400 °C": {"prefactor_THz": 74.0, "log10_of_the_rate_per_second": {"r²SCAN": 2.5, "HSE06": 2.4, "DD-PBE0": 2.1, "HISS": 0.8, "HSE06, relaxed": 2.4}, "range_in_decades": 1.7, "H's_rate_over_D's": 1.7}}}]}], "note_on_the_runs": "A run of rough relaxations has up to four, with the time of all and the steps of the longest.", "run_times": ["rough r²SCAN relaxations of a search, in our DFT code, 9 runs (154 atoms): 235 to 633 s each on 8 vCPUs (AMD EPYC).", "rough r²SCAN bands, with their saddles and descents, in our DFT code, 26 runs (154 atoms): 244 to 1,887 s each on 8 vCPUs (AMD EPYC).", "r²SCAN saddle search and single point, in our DFT code, 3 runs (154 atoms): 257 to 353 s each on 8 vCPUs (AMD EPYC).", "single points in HSE06, DD-PBE0, HISS, with the search for lower states, in our DFT code, 6 runs (154 atoms): 35 to 41 s each on one H200.", "HSE06 saddle search and single point, in our DFT code, 3 runs (154 atoms): 22 to 30 s each on one H200.", "r²SCAN relaxation and single point, in our DFT code, 3 runs (154 atoms): 221 to 320 s each on 8 vCPUs (AMD EPYC).", "HSE06 relaxation and single point, in our DFT code, 3 runs (154 atoms): 20 to 22 s each on one H200.", "the whole cell's rough r²SCAN force constants, by finite differences, in our DFT code, 4 runs (154 atoms): 137 to 154 s each on one H200."]}